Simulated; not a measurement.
{"formula": "In7RhGeO8", "space_group": "F-43m", "property": "infrared spectrum", "method": {"name": "r²SCAN, from the harmonic vibrations at Γ and the Born charges", "program": "dft", "known_error": "In our tests of r²SCAN on 200 measured infrared and Raman lines of 41 crystals, half of the frequencies were within 1.6% and nine in ten within 7%, soft ones worst, but no intensity was compared with a measurement."}, "notes": ["By symmetry, the optical modes are 3A1 + 3E, seen in Raman spectra alone; 9T2, seen in both Raman and infrared spectra; and 4T1, seen in neither.", "Only a few kinds of bond are examined in naming a mode's motion, so it may also stretch others.", "The lines are at their harmonic, transverse frequencies. Stability away from Γ wasn't calculated. Intensities are areas, averaged over directions and for a mole of the formula as it's written. A relative one has the largest as 100, and is null where symmetry forbids the line. Only the main shares of the kinetic energy are given.", "The remaining notes are on the crystal's structure and ground state.", "The gap of an oxide of Zn, Cd, In or tetravalent Sn in r²SCAN is often half the real one."], "values": {"infrared_active_lines": 9, "strongest_line_cm-1": 363, "its_intensity_km_per_mol": 7128, "total_intensity_km_per_mol": 13134, "highest_polar_longitudinal_frequency_cm-1": 672, "lines": [{"frequency_cm-1": 61, "symmetry": "T1", "relative_intensity": null, "raman_active": false, "kinetic_energy": "In 98%"}, {"frequency_cm-1": 85, "symmetry": "T2", "relative_intensity": 0, "raman_active": true, "kinetic_energy": "In 88%"}, {"frequency_cm-1": 97, "symmetry": "T1", "relative_intensity": null, "raman_active": false, "kinetic_energy": "In 95%"}, {"frequency_cm-1": 131, "symmetry": "T2", "relative_intensity": 4, "raman_active": true, "kinetic_energy": "In 75%, Rh 17%"}, {"frequency_cm-1": 169, "symmetry": "E", "relative_intensity": null, "raman_active": true, "kinetic_energy": "In 97%"}, {"frequency_cm-1": 186, "symmetry": "T2", "relative_intensity": 27, "raman_active": true, "kinetic_energy": "Ge 47%, O 30%, In 23%", "motion": "shifts GeO₄ groups"}, {"frequency_cm-1": 199, "symmetry": "T2", "relative_intensity": 0, "raman_active": true, "kinetic_energy": "In 92%"}, {"frequency_cm-1": 239, "symmetry": "A1", "relative_intensity": null, "raman_active": true, "kinetic_energy": "In 100%"}, {"frequency_cm-1": 240, "symmetry": "T1", "relative_intensity": null, "raman_active": false, "kinetic_energy": "O 96%", "motion": "turns GeO₄ groups"}, {"frequency_cm-1": 273, "symmetry": "T2", "relative_intensity": 8, "raman_active": true, "kinetic_energy": "Rh 64%, In 35%"}, {"frequency_cm-1": 332, "symmetry": "E", "relative_intensity": null, "raman_active": true, "kinetic_energy": "O 100%", "motion": "bends GeO₄ groups"}, {"frequency_cm-1": 363, "symmetry": "T2", "relative_intensity": 100, "raman_active": true, "kinetic_energy": "O 77%, Ge 17%", "motion": "bends GeO₄ groups"}, {"frequency_cm-1": 388, "symmetry": "T1", "relative_intensity": null, "raman_active": false, "kinetic_energy": "O 97%", "motion": "stretches In–O"}, {"frequency_cm-1": 399, "symmetry": "T2", "relative_intensity": 30, "raman_active": true, "kinetic_energy": "O 98%", "motion": "stretches In–O"}, {"frequency_cm-1": 434, "symmetry": "E", "relative_intensity": null, "raman_active": true, "kinetic_energy": "O 98%", "motion": "stretches In–O"}, {"frequency_cm-1": 437, "symmetry": "T2", "relative_intensity": 0, "raman_active": true, "kinetic_energy": "O 91%", "motion": "stretches In–O"}, {"frequency_cm-1": 499, "symmetry": "A1", "relative_intensity": null, "raman_active": true, "kinetic_energy": "O 100%", "motion": "stretches In–O"}, {"frequency_cm-1": 661, "symmetry": "T2", "relative_intensity": 15, "raman_active": true, "kinetic_energy": "O 83%, Ge 17%", "motion": "stretches Ge–O antisymmetrically"}, {"frequency_cm-1": 712, "symmetry": "A1", "relative_intensity": null, "raman_active": true, "kinetic_energy": "O 100%", "motion": "stretches Ge–O symmetrically"}]}, "structure": {"cell": {"a": 10.143}, "sites": [["In", "4a", 0, 0, 0], ["In", "24g", 0.4994, 0.25, 0.25], ["Rh", "4c", 0.25, 0.25, 0.25], ["Ge", "4b", 0.5, 0.5, 0.5], ["O", "16e", 0.6012, 0.6012, 0.6012], ["O", "16e", 0.8796, 0.8796, 0.8796]], "relaxed_in": "r²SCAN", "starting_structure": "a guess, made by putting other elements into another crystal's structure, and relaxing or resizing it with learned potentials"}, "ground_state": {"method": "r²SCAN", "program": "dft", "energy_above_hull_meV_per_atom": 0, "magnetic_order": "none"}, "notes_on_the_results": {"notes": ["The Born charges, as means over directions and each element's atoms, are 3.07 for In, −3.32 for Rh, 3.22 for Ge and −2.68 for O. A line's dipole needn't follow from the mean Born charges, since their principal values run from −3.13 to −1.99 for O. A flat surface's strongest phonon polariton, at which the permittivity is −1, lies at 475 cm⁻¹."]}, "run_times": {"this_property": ["r²SCAN DFPT Γ-point phonons, permittivity and Born charges with their ground state (17 atoms, 5×5×5 k-mesh, further k-points of its own for the field's response): 91 s on 16 vCPUs (AMD EPYC)."]}}